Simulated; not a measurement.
{"material": "P4₂/mnm TiO₂(110) on F-43m InP(110)", "family": "junctions of semiconductors and insulators", "design": {"substrate": "InP", "film": "TiO2", "fit": 1}, "method": "One abrupt interface between two stoichiometric slabs in vacuum, at 0 K, with the film strained to the substrate. Indices are on the axes of each space group's standard setting. Each crystal was relaxed beforehand in r²SCAN+rVV10 in VASP. The learned potential PET-MAD ranked its faces and endings, and with D3 chose the arrangement, and but for magnetic metals and some other magnets set the film's thinning and inner displacements and each slab's far face, which DFT holds as they are. r²SCAN+rVV10 in our DFT code (PAW, 480 eV, dipole correction) relaxed up to 6 Å on each side of the interface, and the same atoms of each slab alone, for up to three pairs of endings. The values are those of the pair with the highest work of separation less the cost of its two cuts, which is the potential's less what the bare slabs gain in DFT. Band edges are those of the unstrained bulk crystals in HSE06, plus any spin–orbit shift from r²SCAN in VASP, lined up by the atoms' potentials in each slab's middle, and followed to the interface along any field there.", "check_against_measurements": {"summary": "The valence offsets were compared with published measurements on 103 pairs, whatever face was measured, and the conduction offsets on 40, many of them derived from measured gaps. They were 0.91 and 0.93 eV off (root mean square). Half of the valence offsets were within 0.38 eV, but 19 missed by over 1 eV, and the worst by 3.9 eV. Sorted afterwards, those with a face that is said to be made neutral by a partly filled plane, or with a warning of a field, did no better than predicting no change, and those with a gap of over 6 eV were about 1.2 eV off. The work and the dipole are unchecked. About a fifth of the library was added after this comparison: most of its magnets, ordered alloys and semimetals, every crystal of over 24 atoms, and those with Pr, Nd or a noble gas.", "properties": {"valence offset": {"bar": "missed, with a mean error in a change of 0.92 eV, against a bar of 0.35 and 1.76 for predicting no change", "least_change_taken_as_resolved": "0.95 eV"}, "conduction offset": {"bar": "missed, with a mean error in a change of 0.70 eV, against a bar of 0.35 and 1.42 for predicting no change", "least_change_taken_as_resolved": "0.95 eV"}}}, "known_limit": "Our DFT code often warns that a k-mesh, which is shifted off Γ, lacks the crystal's symmetry. For 107 bulk crystals with that warning, the HSE06 gaps were within 0.1 eV of VASP's. Its effect on the slabs is untested.", "warnings": ["Nothing tests how far the two crystals would react in time, or whether this interface could be grown. Other faces, endings or oxygen contents can give very different values."], "caution": "Some of these results are doubtful; see the notes after them.", "substrate": {"formula": "InP", "space_group": "F-43m", "lattice_lengths_A": [5.886, 5.886, 5.886], "face": "(110)", "cells_in_the_ending": 1, "outer_planes_before_relaxing": "InP, InP at 2.1 Å", "on_the_relaxed_bare_face": "each element's outermost atom lies at a depth of 0.0 Å for P and 0.7 Å for In", "hse06_gap_eV": 1.38, "r2scan_rvv10_gap_without_spin_orbit_coupling_eV": 1.06, "spin_orbit_coupling_included": true, "bare_ionisation_energy_eV": 5.62, "bare_electron_affinity_eV": 4.24}, "film": {"formula": "TiO2", "space_group": "P4_2/mnm", "lattice_lengths_A": [4.587, 4.587, 2.957], "face": "(110)", "cells_in_the_ending": 1, "outer_planes_before_relaxing": "O, Ti₂O₂ at 1.3 Å, O at 2.5 Å", "on_the_relaxed_bare_face": "each element's outermost atom lies at a depth of 0.0 Å for O and 1.1 Å for Ti", "note": "The lattice lengths are the unstrained crystal's, and the bare levels the strained film's.", "hse06_gap_eV": 3.37, "r2scan_rvv10_gap_without_spin_orbit_coupling_eV": 2.21, "spin_orbit_coupling_included": false, "bare_ionisation_energy_eV": 8.06, "bare_electron_affinity_eV": 4.69}, "fit": "4 cells of TiO₂(110) on 3 of InP(110), with [001] along [001], in 73.5 Å² and 210 atoms; the film is strained by −0.5% and −3.8% in the plane and +0.3% along its normal", "values": {"valence_offset_eV": -1.67, "conduction_offset_eV": 0.32, "work_of_separation_J_per_m2": 0.42, "shortest_distance_across_A": 1.61, "interface_dipole_eV": 0.78, "alignment": "straddling (type I), with the lower conduction edge in InP and the higher valence edge in InP"}, "standard_errors": {"valence_offset_eV": 0.06, "conduction_offset_eV": 0.06, "interface_dipole_eV": 0.06}, "definitions": {"valence_offset_eV": "The film's valence edge less the substrate's.", "conduction_offset_eV": "The film's conduction edge less the substrate's.", "work_of_separation_J_per_m2": "The energy to part the interface into two relaxed slabs, with the film still strained.", "shortest_distance_across_A": "The shortest distance between an atom of the substrate and one of the film.", "interface_dipole_eV": "How far joining raises the film's levels against the substrate's, from where a common vacuum level puts them.", "standard_errors": "Rough allowances for tied endings, a field in a slab, charge in r²SCAN's bands or a semimetal's gap on the k-mesh. They aren't statistical, and leave out the method's own error."}, "search": ["the learned potential PET-MAD, with D3's dispersion, relaxed 32 placings, and has a work of separation of 0.78 J/m² for this one", "InP ends, before relaxing and in one cell of its face, in InP, InP at 2.1 Å", "TiO₂ ends, before relaxing and in one cell of its face, in O, Ti₂O₂ at 1.3 Å, O at 2.5 Å"], "other_endings": [], "bonding": "shortest distance across 1.61 Å (O–P, the film's atom first); contacts within 1.17 times their covalent radii and 0.7 Å of both atoms' shortest: O–P 1.4 per nm² at 1.61 Å, O–In 1.4 per nm² at 2.13 Å, Ti–P 2.7 per nm² at 3.11 Å", "structure": {"cell_A": [[0.0, 5.886, 0.0], [-12.486, 0.0, 0.0], [0.0, 0.0, 56.0]], "symbols": "In P In P In P In P In P In P In P In P In P In P In P In P In P In P In P In P In P In P In P In P In P In P In P In P In P In P In P In P In P In P In P In P In P O Ti Ti O O O O Ti Ti O O O O Ti Ti O O O O Ti Ti O O O O Ti Ti O O O O Ti Ti O O O O Ti Ti O O O O Ti Ti O O O O Ti Ti O O O O Ti Ti O O O O Ti Ti O O O O Ti Ti O O O O Ti Ti O O O O Ti Ti O O O O Ti Ti O O O O Ti Ti O O O O Ti Ti O O O O Ti Ti O O O O Ti Ti O O O O Ti Ti O O O O Ti Ti O O O O Ti Ti O O O O Ti Ti O O O O Ti Ti O O O", "substrate_atoms": 66, "positions_from_the_learned_potential_A": [[-8.33, 5.47, 7.83], [-6.24, 4.23, 7.17], [-6.24, 2.93, 9.39], [-8.32, 1.47, 9.49], [-8.32, 5.87, 11.58], [-6.24, 4.38, 11.52], [-6.24, 2.94, 13.63], [-8.32, 1.47, 13.63], [-8.32, 0.0, 15.71], [-6.24, 4.41, 15.71], [-6.24, 2.94, 17.79], [-8.32, 1.47, 17.79], [-8.32, 0.0, 19.87], [-6.24, 4.41, 19.87], [-6.24, 2.94, 21.95], [-8.32, 1.47, 21.95], [-8.36, 5.83, 23.96], [-6.24, 4.4, 24.06], [-6.25, 2.82, 26.08], [-8.37, 1.51, 25.99], [-8.36, 5.65, 27.73], [-6.25, 4.36, 28.14], [-4.16, 5.47, 7.83], [-2.08, 4.23, 7.17], [-2.08, 2.93, 9.39], [-4.16, 1.47, 9.49], [-4.16, 5.87, 11.58], [-2.08, 4.38, 11.52], [-2.08, 2.94, 13.63], [-4.16, 1.47, 13.63], [-4.16, 0.0, 15.71], [-2.08, 4.41, 15.71], [-2.08, 2.94, 17.79], [-4.16, 1.47, 17.79], [-4.16, 0.0, 19.87], [-2.08, 4.41, 19.87], [-2.08, 2.94, 21.95], [-4.16, 1.47, 21.95], [-4.13, 5.83, 23.97], [-2.05, 4.39, 24.06], [-2.05, 2.98, 26.21], [-4.13, 1.51, 25.99], [-4.13, 5.65, 27.73], [-2.19, 4.32, 28.37], [-0.0, 5.47, 7.83], [-10.41, 4.23, 7.17], [-10.4, 2.93, 9.39], [-12.48, 1.47, 9.49], [-12.48, 5.87, 11.58], [-10.4, 4.38, 11.52], [-10.41, 2.94, 13.63], [0.0, 1.47, 13.63], [0.0, 0.0, 15.71], [-10.41, 4.41, 15.71], [-10.41, 2.94, 17.79], [0.0, 1.47, 17.79], [0.0, 0.0, 19.87], [-10.41, 4.41, 19.87], [-10.41, 2.94, 21.95], [0.0, 1.47, 21.95], [-0.0, 0.04, 24.06], [-10.44, 4.39, 24.06], [-10.44, 2.98, 26.21], [-0.0, 1.46, 26.19], [-0.0, 5.64, 28.11], [-10.3, 4.32, 28.37], [-3.12, 3.91, 48.83], [-0.0, 3.9, 47.27], [-3.13, 5.39, 47.76], [-1.18, 5.37, 47.63], [-11.31, 5.37, 47.64], [-3.13, 3.9, 46.25], [-0.0, 3.9, 45.49], [-3.12, 3.9, 44.41], [-12.48, 5.37, 44.11], [-10.62, 5.37, 44.27], [-1.88, 5.37, 44.27], [-0.0, 3.9, 42.95], [-3.13, 3.9, 42.26], [-0.0, 3.9, 40.98], [-3.12, 5.37, 40.98], [-1.23, 5.37, 40.98], [-11.27, 5.38, 40.97], [-3.13, 3.9, 39.69], [-0.01, 3.9, 39.0], [-3.13, 3.9, 37.72], [-0.0, 5.37, 37.72], [-10.59, 5.37, 37.72], [-1.9, 5.38, 37.72], [-0.0, 3.9, 36.44], [-3.13, 3.9, 35.75], [-0.01, 3.89, 34.5], [-3.12, 5.38, 34.58], [-1.25, 5.36, 34.44], [-11.25, 5.36, 34.44], [-3.15, 3.89, 33.15], [-0.0, 3.84, 32.57], [-3.04, 3.89, 31.32], [-0.0, 5.28, 31.38], [-10.56, 5.43, 31.21], [-1.93, 5.43, 31.22], [-0.01, 3.9, 30.09], [-9.37, 3.91, 48.83], [-6.25, 3.9, 47.27], [-9.37, 5.39, 47.76], [-7.43, 5.37, 47.63], [-5.07, 5.37, 47.64], [-9.37, 3.9, 46.25], [-6.25, 3.9, 45.49], [-9.36, 3.9, 44.41], [-6.24, 5.37, 44.11], [-4.37, 5.37, 44.27], [-8.12, 5.37, 44.27], [-6.25, 3.9, 42.95], [-9.37, 3.9, 42.26], [-6.25, 3.9, 40.98], [-9.37, 5.37, 40.98], [-7.47, 5.37, 40.98], [-5.02, 5.38, 40.97], [-9.37, 3.9, 39.69], [-6.25, 3.9, 39.0], [-9.37, 3.9, 37.72], [-6.25, 5.37, 37.72], [-4.35, 5.37, 37.72], [-8.15, 5.38, 37.72], [-6.25, 3.9, 36.44], [-9.37, 3.9, 35.75], [-6.25, 3.89, 34.41], [-9.38, 5.37, 34.58], [-7.48, 5.37, 34.41], [-5.02, 5.37, 34.42], [-9.35, 3.89, 33.15], [-6.24, 3.91, 32.4], [-9.44, 3.89, 31.31], [-6.25, 5.37, 31.26], [-4.32, 5.35, 30.92], [-8.17, 5.35, 30.93], [-6.25, 3.89, 29.69], [-3.12, 0.96, 48.83], [-0.0, 0.96, 47.27], [-3.13, 2.44, 47.76], [-1.18, 2.43, 47.63], [-11.31, 2.43, 47.64], [-3.13, 0.95, 46.25], [-0.0, 0.96, 45.49], [-3.12, 0.96, 44.41], [-12.48, 2.43, 44.11], [-10.62, 2.43, 44.27], [-1.88, 2.43, 44.27], [-0.0, 0.96, 42.95], [-3.13, 0.96, 42.26], [-0.0, 0.96, 40.98], [-3.12, 2.43, 40.98], [-1.23, 2.43, 40.98], [-11.27, 2.43, 40.97], [-3.13, 0.96, 39.69], [-0.01, 0.96, 39.0], [-3.13, 0.96, 37.72], [-0.0, 2.43, 37.72], [-10.59, 2.43, 37.72], [-1.9, 2.43, 37.72], [-0.0, 0.96, 36.44], [-3.13, 0.96, 35.75], [-0.01, 0.96, 34.44], [-3.12, 2.45, 34.55], [-1.25, 2.42, 34.47], [-11.24, 2.42, 34.47], [-3.2, 0.96, 33.22], [-12.49, 0.97, 32.54], [-3.21, 0.95, 31.44], [-0.0, 2.35, 31.02], [-10.55, 2.36, 31.14], [-1.94, 2.35, 31.15], [-0.0, 0.87, 29.93], [-9.37, 0.96, 48.83], [-6.25, 0.96, 47.27], [-9.37, 2.44, 47.76], [-7.43, 2.43, 47.63], [-5.07, 2.43, 47.64], [-9.37, 0.95, 46.25], [-6.25, 0.96, 45.49], [-9.36, 0.96, 44.41], [-6.24, 2.43, 44.11], [-4.37, 2.43, 44.27], [-8.12, 2.43, 44.27], [-6.25, 0.96, 42.95], [-9.37, 0.96, 42.26], [-6.25, 0.96, 40.98], [-9.37, 2.43, 40.98], [-7.47, 2.43, 40.98], [-5.02, 2.43, 40.97], [-9.37, 0.96, 39.69], [-6.25, 0.96, 39.0], [-9.37, 0.96, 37.72], [-6.25, 2.43, 37.72], [-4.35, 2.43, 37.72], [-8.15, 2.43, 37.72], [-6.25, 0.96, 36.44], [-9.37, 0.96, 35.75], [-6.25, 0.96, 34.54], [-9.38, 2.45, 34.55], [-7.47, 2.42, 34.42], [-5.02, 2.42, 34.42], [-9.31, 0.96, 33.21], [-6.24, 0.95, 32.39], [-9.3, 0.95, 31.44], [-6.24, 2.3, 30.92], [-4.32, 2.45, 30.96], [-8.17, 2.45, 30.97], [-6.25, 0.93, 29.83]], "relaxed_positions_A": [[-8.33, 5.47, 7.83], [-6.24, 4.23, 7.17], [-6.24, 2.93, 9.39], [-8.32, 1.47, 9.49], [-8.32, 5.87, 11.58], [-6.24, 4.38, 11.52], [-6.24, 2.94, 13.63], [-8.32, 1.47, 13.63], [-8.32, 0.0, 15.71], [-6.24, 4.41, 15.71], [-6.24, 2.94, 17.79], [-8.32, 1.47, 17.79], [-8.32, 0.0, 19.87], [-6.24, 4.41, 19.87], [-6.24, 2.94, 21.95], [-8.32, 1.47, 21.95], [-8.35, 5.83, 23.98], [-6.24, 4.4, 24.07], [-6.24, 2.82, 26.1], [-8.37, 1.51, 26.0], [-8.38, 5.67, 27.78], [-6.24, 4.4, 28.12], [-4.16, 5.47, 7.83], [-2.08, 4.23, 7.17], [-2.08, 2.93, 9.39], [-4.16, 1.47, 9.49], [-4.16, 5.87, 11.58], [-2.08, 4.38, 11.52], [-2.08, 2.94, 13.63], [-4.16, 1.47, 13.63], [-4.16, 0.0, 15.71], [-2.08, 4.41, 15.71], [-2.08, 2.94, 17.79], [-4.16, 1.47, 17.79], [-4.16, 0.0, 19.87], [-2.08, 4.41, 19.87], [-2.08, 2.94, 21.95], [-4.16, 1.47, 21.95], [-4.13, 5.83, 23.98], [-2.04, 4.4, 24.05], [-2.04, 3.0, 26.2], [-4.12, 1.51, 26.0], [-4.11, 5.67, 27.78], [-2.19, 4.28, 28.37], [-0.0, 5.47, 7.83], [-10.41, 4.23, 7.17], [-10.4, 2.93, 9.39], [-12.48, 1.47, 9.49], [-12.48, 5.87, 11.58], [-10.4, 4.38, 11.52], [-10.41, 2.94, 13.63], [0.0, 1.47, 13.63], [0.0, 0.0, 15.71], [-10.41, 4.41, 15.71], [-10.41, 2.94, 17.79], [0.0, 1.47, 17.79], [0.0, 0.0, 19.87], [-10.41, 4.41, 19.87], [-10.41, 2.94, 21.95], [0.0, 1.47, 21.95], [-0.0, 0.05, 24.07], [-10.44, 4.4, 24.05], [-10.44, 3.0, 26.2], [-0.0, 1.46, 26.2], [-0.0, 5.61, 28.14], [-10.3, 4.28, 28.37], [-3.12, 3.9, 48.87], [-0.0, 3.9, 47.31], [-3.12, 5.38, 47.81], [-1.18, 5.37, 47.67], [-11.31, 5.37, 47.68], [-3.13, 3.89, 46.29], [-0.0, 3.89, 45.53], [-3.12, 3.89, 44.45], [-12.48, 5.37, 44.16], [-10.61, 5.36, 44.32], [-1.88, 5.36, 44.31], [-0.0, 3.89, 42.99], [-3.13, 3.89, 42.3], [-0.0, 3.89, 41.02], [-3.12, 5.37, 41.02], [-1.23, 5.36, 41.02], [-11.27, 5.37, 41.01], [-3.12, 3.89, 39.73], [-0.0, 3.89, 39.05], [-3.12, 3.89, 37.76], [-0.0, 5.37, 37.76], [-10.59, 5.36, 37.76], [-1.9, 5.37, 37.76], [-0.0, 3.89, 36.48], [-3.13, 3.89, 35.79], [-0.0, 3.89, 34.53], [-3.12, 5.36, 34.58], [-1.25, 5.36, 34.47], [-11.25, 5.36, 34.47], [-3.15, 3.89, 33.16], [-0.0, 3.84, 32.57], [-3.08, 3.89, 31.33], [-0.0, 5.27, 31.39], [-10.56, 5.42, 31.2], [-1.93, 5.42, 31.2], [-0.0, 3.91, 30.09], [-9.37, 3.9, 48.87], [-6.25, 3.9, 47.31], [-9.37, 5.38, 47.81], [-7.43, 5.37, 47.67], [-5.07, 5.37, 47.68], [-9.37, 3.89, 46.29], [-6.25, 3.89, 45.53], [-9.36, 3.89, 44.45], [-6.24, 5.37, 44.16], [-4.37, 5.36, 44.32], [-8.12, 5.36, 44.31], [-6.25, 3.89, 42.99], [-9.37, 3.89, 42.3], [-6.25, 3.89, 41.02], [-9.37, 5.37, 41.02], [-7.47, 5.36, 41.02], [-5.02, 5.37, 41.01], [-9.37, 3.89, 39.73], [-6.25, 3.89, 39.05], [-9.37, 3.89, 37.76], [-6.25, 5.37, 37.76], [-4.35, 5.36, 37.76], [-8.14, 5.37, 37.76], [-6.25, 3.89, 36.48], [-9.37, 3.89, 35.79], [-6.25, 3.89, 34.44], [-9.37, 5.36, 34.58], [-7.47, 5.37, 34.45], [-5.02, 5.37, 34.45], [-9.34, 3.89, 33.16], [-6.25, 3.92, 32.38], [-9.41, 3.89, 31.33], [-6.25, 5.36, 31.25], [-4.32, 5.36, 30.89], [-8.17, 5.36, 30.89], [-6.25, 3.88, 29.65], [-3.12, 0.96, 48.87], [-0.0, 0.95, 47.31], [-3.12, 2.44, 47.81], [-1.18, 2.42, 47.67], [-11.31, 2.42, 47.68], [-3.13, 0.95, 46.29], [-0.0, 0.95, 45.53], [-3.12, 0.95, 44.45], [-12.48, 2.43, 44.16], [-10.61, 2.42, 44.32], [-1.88, 2.42, 44.31], [-0.0, 0.95, 42.99], [-3.13, 0.95, 42.3], [-0.0, 0.95, 41.02], [-3.12, 2.42, 41.02], [-1.23, 2.42, 41.02], [-11.27, 2.43, 41.01], [-3.12, 0.95, 39.73], [-0.0, 0.95, 39.05], [-3.12, 0.95, 37.76], [-0.0, 2.42, 37.76], [-10.59, 2.42, 37.76], [-1.9, 2.43, 37.76], [-0.0, 0.95, 36.48], [-3.13, 0.95, 35.79], [-0.0, 0.96, 34.46], [-3.12, 2.43, 34.57], [-1.25, 2.42, 34.5], [-11.25, 2.42, 34.5], [-3.19, 0.96, 33.22], [-12.49, 0.97, 32.54], [-3.18, 0.95, 31.44], [-0.0, 2.34, 31.04], [-10.55, 2.36, 31.12], [-1.94, 2.36, 31.12], [-0.0, 0.88, 29.93], [-9.37, 0.96, 48.87], [-6.25, 0.95, 47.31], [-9.37, 2.44, 47.81], [-7.43, 2.42, 47.67], [-5.07, 2.42, 47.68], [-9.37, 0.95, 46.29], [-6.25, 0.95, 45.53], [-9.36, 0.95, 44.45], [-6.24, 2.43, 44.16], [-4.37, 2.42, 44.32], [-8.12, 2.42, 44.31], [-6.25, 0.95, 42.99], [-9.37, 0.95, 42.3], [-6.25, 0.95, 41.02], [-9.37, 2.42, 41.02], [-7.47, 2.42, 41.02], [-5.02, 2.43, 41.01], [-9.37, 0.95, 39.73], [-6.25, 0.95, 39.05], [-9.37, 0.95, 37.76], [-6.25, 2.42, 37.76], [-4.35, 2.42, 37.76], [-8.14, 2.43, 37.76], [-6.25, 0.95, 36.48], [-9.37, 0.95, 35.79], [-6.25, 0.96, 34.57], [-9.37, 2.43, 34.57], [-7.47, 2.42, 34.45], [-5.02, 2.42, 34.45], [-9.31, 0.96, 33.22], [-6.25, 0.95, 32.37], [-9.32, 0.95, 31.44], [-6.25, 2.28, 30.91], [-4.32, 2.44, 30.95], [-8.17, 2.44, 30.95], [-6.25, 0.92, 29.8]], "largest_force_eV_per_A": 0.073}, "notes_on_the_results": {"warnings": ["The slab of TiO₂ carries a field, by which its levels are put 0.42 eV lower at the interface than in its middle. The values are less sure for that.", "In the slab of TiO₂, the elements' potentials have shifted from the bulk's by amounts that differ by 0.38 eV, and their mean places its edges.", "The joined cell has next to no gap in r²SCAN, so the offsets depend on how the states there are filled."]}, "run_times": ["structure search with the learned potential PET-MAD and D3 (210 atoms): 481 s on 16 vCPUs (AMD EPYC).", "r²SCAN+rVV10 potentials and edges of a bulk crystal in our DFT code, 2 runs (2 to 6 atoms): 4 to 13 s each on 16 vCPUs (AMD EPYC, Intel Xeon).", "HSE06 band edges of a bulk crystal in our DFT code, 2 runs (2 to 6 atoms): 6 to 19 s each on 16 vCPUs (AMD EPYC, Intel Xeon).", "r²SCAN+rVV10 relaxation of a slab in our DFT code, 3 runs (66 to 210 atoms): 88 to 895 s each on 16 vCPUs (AMD EPYC, Intel Xeon).", "r²SCAN+rVV10 single point of a slab in our DFT code, 3 runs (66 to 210 atoms): 41 to 259 s each on 16 vCPUs (AMD EPYC, Intel Xeon)."]}